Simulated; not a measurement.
{"material": "Pmna PdP₂O₆(210) on R-3 Zn₂SiO₄(21-31)", "family": "junctions of semiconductors and insulators", "design": {"substrate": "Zn2SiO4", "film": "PdP2O6", "fit": 1}, "method": "One abrupt interface between two stoichiometric slabs in vacuum, at 0 K, with the film strained to the substrate. Indices are on the axes of each space group's standard setting. Each crystal was relaxed beforehand in r²SCAN+rVV10 in VASP. The learned potential PET-MAD ranked its faces and endings, and with D3 chose the arrangement, and but for magnetic metals and some other magnets set the film's thinning and inner displacements and each slab's far face, which DFT holds as they are. r²SCAN+rVV10 in our DFT code (PAW, 480 eV, dipole correction) relaxed up to 6 Å on each side of the interface, and the same atoms of each slab alone, for up to three pairs of endings. The values are those of the pair with the highest work of separation less the cost of its two cuts, which is the potential's less what the bare slabs gain in DFT. Band edges are those of the unstrained bulk crystals in HSE06, plus any spin–orbit shift from r²SCAN in VASP, lined up by the atoms' potentials in each slab's middle, and followed to the interface along any field there.", "check_against_measurements": {"summary": "The valence offsets were compared with published measurements on 103 pairs, whatever face was measured, and the conduction offsets on 40, many of them derived from measured gaps. They were 0.91 and 0.93 eV off (root mean square). Half of the valence offsets were within 0.38 eV, but 19 missed by over 1 eV, and the worst by 3.9 eV. Sorted afterwards, those with a face that is said to be made neutral by a partly filled plane, or with a warning of a field, did no better than predicting no change, and those with a gap of over 6 eV were about 1.2 eV off. The work and the dipole are unchecked. About a fifth of the library was added after this comparison: most of its magnets, ordered alloys and semimetals, every crystal of over 24 atoms, and those with Pr, Nd or a noble gas.", "properties": {"valence offset": {"bar": "missed, with a mean error in a change of 0.92 eV, against a bar of 0.35 and 1.76 for predicting no change", "least_change_taken_as_resolved": "0.95 eV"}, "conduction offset": {"bar": "missed, with a mean error in a change of 0.70 eV, against a bar of 0.35 and 1.42 for predicting no change", "least_change_taken_as_resolved": "0.95 eV"}}}, "warnings": ["Only those faces of Zn₂SiO₄ that have small cells were tried, so it may have one of lower energy.", "Nothing tests how far the two crystals would react in time, or whether this interface could be grown. Other faces, endings or oxygen contents can give very different values."], "caution": "Some of these results are doubtful; see the notes after them.", "substrate": {"formula": "Zn2SiO4", "space_group": "R-3", "lattice_lengths_A": [13.916, 13.916, 9.281], "face": "(21-31)", "cells_in_the_ending": 1, "outer_planes_before_relaxing": "Zn₂, Zn₂O₄ at 0.5 Å, ZnO₃ at 0.9 Å, ZnO at 1.1 Å (the cut goes through a plane of Zn₃, and leaves it partly filled, with Zn₂)", "on_the_relaxed_bare_face": "each element's outermost atom lies at a depth of 0.0 Å for O, 0.3 Å for Zn and 1.0 Å for Si", "hse06_gap_eV": 4.85, "r2scan_rvv10_gap_without_spin_orbit_coupling_eV": 3.43, "spin_orbit_coupling_included": true, "bare_ionisation_energy_eV": 8.25, "bare_electron_affinity_eV": 3.4}, "film": {"formula": "PdP2O6", "space_group": "Pmna", "lattice_lengths_A": [12.543, 4.456, 4.148], "face": "(210)", "cells_in_the_ending": 1, "outer_planes_before_relaxing": "O₂, P₂O₂ at 1.3 Å, Pd₂O₄ at 1.9 Å, P₂O₂ at 2.4 Å", "on_the_relaxed_bare_face": "each element's outermost atom lies at a depth of 0.0 Å for O, 1.3 Å for P and 1.9 Å for Pd", "note": "The lattice lengths are the unstrained crystal's, and the bare levels the strained film's.", "hse06_gap_eV": 3.95, "r2scan_rvv10_gap_without_spin_orbit_coupling_eV": 2.23, "spin_orbit_coupling_included": true, "bare_ionisation_energy_eV": 9.13, "bare_electron_affinity_eV": 5.18}, "fit": "2 cells of PdP₂O₆(210) on 1 of Zn₂SiO₄(21-31), with [001] along [1-10-1], in 126.9 Å² and 390 atoms; the film is strained by +4.4% and −4.8% in the plane and +0.9% along its normal", "values": {"valence_offset_eV": -0.07, "conduction_offset_eV": -0.97, "work_of_separation_J_per_m2": 0.9, "shortest_distance_across_A": 1.94, "interface_dipole_eV": 0.8, "alignment": "between types I and II, as the two valence edges are nearly level"}, "standard_errors": {}, "definitions": {"valence_offset_eV": "The film's valence edge less the substrate's.", "conduction_offset_eV": "The film's conduction edge less the substrate's.", "work_of_separation_J_per_m2": "The energy to part the interface into two relaxed slabs, with the film still strained.", "shortest_distance_across_A": "The shortest distance between an atom of the substrate and one of the film.", "interface_dipole_eV": "How far joining raises the film's levels against the substrate's, from where a common vacuum level puts them."}, "search": ["the learned potential PET-MAD, with D3's dispersion, relaxed 32 placings, and has a work of separation of 0.98 J/m² for this one", "Zn₂SiO₄ ends, before relaxing and in one cell of its face, in Zn₂, Zn₂O₄ at 0.5 Å, ZnO₃ at 0.9 Å, ZnO at 1.1 Å (the cut goes through a plane of Zn₃, and leaves it partly filled, with Zn₂)", "PdP₂O₆ ends, before relaxing and in one cell of its face, in O₂, P₂O₂ at 1.3 Å, Pd₂O₄ at 1.9 Å, P₂O₂ at 2.4 Å"], "other_endings": [], "bonding": "shortest distance across 1.94 Å (O–Zn, the film's atom first); contacts within 1.17 times their covalent radii and 0.7 Å of both atoms' shortest: O–Zn 2.4 per nm² at 1.94–1.98 Å, Pd–O 2.4 per nm² at 2.07–2.12 Å", "structure": {"cell_A": [[8.61, 0.0, 0.0], [0.698, 14.738, 0.0], [0.0, 0.0, 51.84]], "symbols": "Zn Zn O O O Zn O Zn O O O Zn O Zn Si Si O O O O Si Si O O O O Si Si Zn O Zn O O O Zn O Zn O O O Zn Zn Zn Zn O O O Zn O Zn O O O Zn O Zn Si Si O O O O Si Si O O O O Si Si Zn O Zn O O O Zn O Zn O O O Zn Zn Zn Zn O O O Zn O Zn O O O Zn O Zn Si Si O O O O Si Si O O O O Si Si Zn O Zn O O O Zn O Zn O O O Zn Zn Zn Zn O O O Zn O Zn O O O Zn O Zn Si Si O O O O Si Si O O O O Si Si Zn O Zn O O O Zn O Zn O O O Zn Zn Zn Zn O O O Zn O Zn O O O Zn O Zn Si Si O O O O Si Si O O O O Si Si Zn O Zn O O O Zn O Zn O O O Zn Zn O O O O P P O O Pd Pd O O P P O O O O O O O O P P O O Pd Pd O O P P O O O O O O O O P P O O Pd Pd O O P P O O O O O O O O P P O O Pd Pd O O P P O O O O O O O O P P O O Pd Pd O O P P O O O O O O O O P P O O Pd Pd O O P P O O O O O O O O P P O O Pd Pd O O P P O O O O O O O O P P O O Pd Pd O O P P O O O O O O O O P P O O Pd Pd O O P P O O O O O O O O P P O O Pd Pd O O P P O O O O", "substrate_atoms": 210, "positions_from_the_learned_potential_A": [[7.27, 10.04, 7.19], [0.17, 2.16, 6.96], [7.82, 0.3, 6.7], [1.21, 3.75, 6.9], [7.14, 8.38, 6.62], [6.03, 0.0, 7.13], [4.54, 7.96, 6.99], [2.92, 7.16, 7.32], [1.68, 13.05, 7.03], [5.34, 13.55, 7.17], [7.08, 3.22, 7.44], [7.74, 5.02, 7.63], [1.41, 8.21, 7.45], [2.54, 11.67, 7.83], [5.99, 7.81, 7.61], [0.97, 14.28, 7.75], [6.98, 11.64, 7.96], [1.17, 0.85, 8.11], [6.33, 6.25, 8.02], [3.18, 5.38, 8.04], [1.85, 4.43, 8.23], [5.53, 12.41, 8.26], [4.32, 11.29, 8.31], [1.19, 10.54, 8.7], [5.83, 1.23, 8.65], [0.62, 5.41, 8.72], [6.52, 2.67, 8.87], [1.4, 8.9, 8.89], [4.87, 5.45, 9.06], [6.03, 8.81, 8.98], [8.43, 11.81, 9.3], [8.85, 13.69, 9.14], [2.22, 3.35, 9.39], [5.39, 3.65, 9.53], [4.41, 9.73, 9.55], [2.85, 8.62, 9.62], [0.98, 1.91, 9.72], [8.89, 8.29, 9.91], [5.68, 13.02, 9.78], [7.79, 2.65, 9.91], [5.36, 0.14, 10.16], [8.83, 6.4, 10.32], [3.81, 2.96, 10.42], [7.22, 9.05, 10.52], [4.87, 6.45, 10.77], [7.71, 10.92, 10.86], [3.84, 1.08, 10.9], [3.16, 7.33, 11.04], [1.24, 0.62, 11.12], [9.06, 14.15, 11.06], [7.31, 5.6, 11.22], [1.81, 5.99, 11.35], [4.38, 10.48, 11.43], [5.05, 12.32, 11.47], [6.72, 0.33, 11.52], [7.66, 3.73, 11.54], [2.69, 0.44, 11.83], [6.09, 6.48, 11.86], [3.45, 3.97, 12.04], [6.65, 8.0, 12.06], [3.66, 13.58, 12.11], [9.2, 12.61, 12.3], [7.94, 11.57, 12.35], [2.07, 4.77, 12.39], [0.8, 3.73, 12.44], [6.35, 2.75, 12.63], [3.35, 8.34, 12.68], [6.56, 12.37, 12.7], [3.91, 9.85, 12.88], [6.62, 1.16, 12.91], [2.35, 12.62, 13.2], [2.55, 1.25, 13.24], [4.95, 4.0, 13.27], [5.65, 5.82, 13.29], [8.21, 10.37, 13.42], [2.72, 10.75, 13.56], [0.92, 2.22, 13.68], [8.05, 0.97, 13.69], [6.87, 9.0, 13.72], [5.45, 0.52, 13.83], [2.29, 5.44, 13.87], [5.16, 9.88, 13.94], [2.77, 7.29, 14.21], [6.18, 13.38, 14.31], [1.18, 10.06, 14.52], [3.9, 1.41, 14.62], [2.21, 13.56, 14.89], [4.38, 3.26, 14.97], [1.22, 8.18, 15.0], [9.1, 14.44, 15.11], [7.23, 7.73, 15.14], [5.75, 6.48, 15.15], [4.64, 12.69, 15.27], [7.77, 13.06, 15.41], [1.02, 2.88, 15.54], [1.72, 4.71, 15.56], [4.12, 7.45, 15.59], [5.02, 10.82, 15.63], [8.66, 7.54, 15.92], [3.45, 13.59, 15.95], [0.81, 11.07, 16.13], [3.32, 0.36, 16.15], [0.32, 5.95, 16.2], [5.87, 4.97, 16.39], [4.6, 3.93, 16.44], [8.04, 11.87, 16.48], [6.77, 10.83, 16.53], [3.71, 9.85, 16.72], [8.63, 0.7, 16.77], [3.22, 4.73, 16.79], [0.58, 2.22, 16.97], [3.98, 8.26, 17.0], [7.63, 4.98, 17.29], [8.52, 8.35, 17.33], [2.31, 11.1, 17.36], [3.01, 12.93, 17.38], [4.88, 2.74, 17.51], [8.0, 3.12, 17.65], [6.89, 9.32, 17.77], [5.41, 8.07, 17.78], [3.54, 1.36, 17.81], [2.81, 7.62, 17.92], [8.26, 12.55, 17.95], [1.82, 2.24, 18.03], [8.74, 14.39, 18.3], [2.85, 5.74, 18.4], [6.46, 2.43, 18.61], [1.26, 8.51, 18.71], [7.48, 5.93, 18.98], [1.74, 10.36, 19.05], [6.5, 0.54, 19.08], [5.77, 6.8, 19.2], [3.9, 0.1, 19.23], [3.11, 13.59, 19.24], [1.31, 5.05, 19.36], [4.43, 5.43, 19.5], [6.99, 9.98, 19.63], [7.69, 11.81, 19.65], [1.49, 14.56, 19.68], [1.68, 3.19, 19.72], [6.02, 14.64, 20.01], [8.73, 5.95, 20.04], [6.08, 3.44, 20.22], [0.68, 7.46, 20.24], [6.29, 13.05, 20.29], [3.23, 12.07, 20.48], [1.97, 11.04, 20.53], [4.7, 4.23, 20.57], [3.44, 3.2, 20.62], [0.38, 2.22, 20.81], [5.99, 7.81, 20.86], [0.59, 11.83, 20.88], [6.57, 9.32, 21.07], [0.64, 0.63, 21.08], [4.98, 12.05, 21.38], [5.18, 0.78, 21.38], [7.61, 3.48, 21.42], [8.25, 5.32, 21.47], [2.25, 9.79, 21.54], [5.36, 10.2, 21.72], [3.57, 1.68, 21.95], [2.06, 0.51, 21.88], [0.92, 8.43, 21.95], [8.78, 14.69, 21.97], [4.93, 4.96, 22.02], [7.82, 9.35, 22.11], [5.63, 6.77, 22.53], [8.72, 12.82, 22.47], [3.83, 9.42, 22.66], [6.55, 0.82, 22.74], [4.85, 13.27, 22.86], [7.03, 2.63, 23.03], [4.01, 7.57, 23.27], [3.04, 13.87, 23.22], [1.45, 7.04, 23.24], [8.47, 5.95, 23.37], [7.16, 12.22, 23.43], [1.76, 12.46, 23.38], [3.72, 2.29, 24.01], [4.46, 4.04, 23.63], [7.03, 7.11, 23.99], [7.68, 10.39, 23.8], [2.81, 6.94, 24.19], [5.97, 13.17, 24.04], [3.43, 10.56, 24.14], [6.66, 14.62, 24.32], [3.2, 5.34, 24.53], [8.75, 4.23, 24.23], [7.37, 3.37, 24.45], [2.06, 11.34, 24.55], [0.84, 10.23, 24.58], [6.28, 9.49, 24.77], [2.61, 0.09, 24.92], [6.15, 4.46, 24.52], [3.22, 1.5, 25.39], [6.63, 8.01, 25.33], [1.79, 4.09, 25.23], [2.52, 7.72, 25.56], [4.93, 10.69, 25.34], [5.23, 12.62, 25.36], [7.48, 2.31, 25.63], [2.09, 2.38, 26.16], [0.99, 8.69, 25.78], [7.88, 8.16, 26.43], [6.17, 1.04, 25.83], [5.38, 7.36, 26.1], [2.23, 12.11, 25.93], [4.4, 1.14, 26.53], [3.57, 13.39, 26.15], [5.29, 5.57, 25.8], [0.69, 3.55, 45.22], [7.85, 11.06, 45.15], [6.69, 1.98, 44.05], [6.13, 9.53, 43.99], [5.63, 3.19, 43.96], [7.21, 10.72, 43.89], [6.39, 4.27, 43.18], [6.5, 11.84, 43.12], [5.45, 6.0, 43.33], [7.74, 13.39, 43.31], [8.77, 7.76, 43.42], [8.33, 0.22, 43.4], [5.09, 9.02, 42.89], [7.73, 1.53, 42.92], [8.27, 10.12, 42.8], [0.26, 2.6, 42.87], [8.86, 5.57, 41.55], [8.48, 12.97, 41.49], [5.86, 8.97, 41.6], [6.95, 1.55, 41.63], [6.39, 4.4, 40.22], [6.62, 11.87, 40.17], [5.33, 5.59, 40.26], [7.7, 13.04, 40.22], [6.15, 6.78, 39.87], [6.94, 14.27, 39.83], [5.35, 8.56, 39.71], [7.33, 1.18, 39.71], [9.0, 10.39, 39.48], [8.25, 2.92, 39.49], [5.53, 11.56, 39.05], [7.48, 4.13, 39.08], [8.79, 12.77, 39.08], [8.55, 5.31, 39.12], [0.39, 8.09, 37.86], [7.88, 0.72, 37.82], [6.29, 11.57, 37.77], [6.72, 4.21, 37.8], [6.51, 6.89, 36.55], [6.75, 14.34, 36.5], [5.46, 8.09, 36.58], [7.12, 0.79, 36.54], [6.29, 9.26, 36.15], [6.34, 2.0, 36.14], [5.55, 11.06, 35.98], [7.36, 3.69, 35.98], [9.12, 12.87, 35.81], [8.37, 5.39, 35.82], [5.65, 14.03, 35.39], [7.59, 6.6, 35.42], [8.21, 0.5, 35.42], [8.67, 7.78, 35.46], [0.51, 10.56, 34.2], [7.99, 3.19, 34.16], [6.41, 14.04, 34.1], [6.84, 6.68, 34.13], [6.62, 9.36, 32.89], [6.17, 2.08, 32.83], [5.57, 10.56, 32.91], [7.23, 3.26, 32.88], [6.42, 11.72, 32.46], [6.42, 4.46, 32.49], [5.78, 13.57, 32.27], [7.39, 6.19, 32.31], [8.6, 0.6, 32.12], [8.48, 7.85, 32.17], [5.05, 1.77, 31.71], [7.72, 9.08, 31.73], [8.31, 2.98, 31.72], [8.8, 10.26, 31.79], [1.4, 13.4, 30.2], [7.78, 5.76, 30.43], [5.74, 1.69, 30.38], [7.07, 9.15, 30.39], [7.26, 12.05, 29.1], [5.77, 4.69, 29.35], [6.12, 13.12, 29.03], [6.89, 5.83, 29.24], [6.64, 14.36, 28.34], [6.22, 7.1, 28.8], [4.91, 1.34, 28.54], [7.51, 8.67, 28.43], [0.21, 3.15, 28.19], [8.81, 10.24, 28.26], [4.7, 4.2, 28.28], [8.21, 11.57, 27.83], [7.81, 5.37, 28.03], [0.72, 12.71, 27.94], [5.35, 4.02, 26.96], [7.5, 11.68, 26.56], [5.0, 3.55, 45.22], [3.54, 11.06, 45.15], [2.39, 1.98, 44.05], [1.83, 9.53, 43.99], [1.32, 3.19, 43.96], [2.91, 10.72, 43.89], [2.09, 4.27, 43.18], [2.19, 11.84, 43.12], [1.15, 6.0, 43.33], [3.44, 13.39, 43.31], [4.47, 7.76, 43.42], [4.02, 0.22, 43.4], [0.79, 9.02, 42.89], [3.42, 1.53, 42.92], [3.97, 10.12, 42.8], [4.56, 2.6, 42.87], [4.56, 5.57, 41.55], [4.18, 12.97, 41.49], [1.56, 8.97, 41.6], [2.64, 1.55, 41.63], [2.08, 4.4, 40.22], [2.32, 11.87, 40.17], [1.03, 5.59, 40.26], [3.39, 13.04, 40.22], [1.85, 6.78, 39.87], [2.63, 14.27, 39.83], [1.05, 8.56, 39.71], [3.03, 1.18, 39.71], [4.7, 10.39, 39.48], [3.95, 2.92, 39.49], [1.23, 11.56, 39.05], [3.17, 4.13, 39.08], [4.49, 12.77, 39.08], [4.25, 5.31, 39.12], [4.7, 8.09, 37.86], [3.57, 0.72, 37.82], [1.99, 11.57, 37.77], [2.41, 4.21, 37.8], [2.2, 6.89, 36.55], [2.44, 14.34, 36.5], [1.15, 8.09, 36.58], [2.81, 0.79, 36.54], [1.98, 9.26, 36.15], [2.04, 2.0, 36.14], [1.25, 11.06, 35.98], [3.05, 3.69, 35.98], [4.81, 12.87, 35.81], [4.06, 5.39, 35.82], [1.34, 14.03, 35.39], [3.29, 6.6, 35.42], [3.91, 0.5, 35.42], [4.36, 7.78, 35.46], [4.81, 10.56, 34.2], [3.69, 3.19, 34.16], [2.1, 14.04, 34.1], [2.53, 6.68, 34.13], [2.32, 9.36, 32.89], [1.86, 2.08, 32.83], [1.27, 10.56, 32.91], [2.93, 3.26, 32.88], [2.13, 11.71, 32.46], [2.14, 4.47, 32.47], [1.57, 13.59, 32.22], [3.1, 6.2, 32.32], [4.24, 0.6, 32.18], [4.2, 7.85, 32.2], [0.78, 1.79, 31.65], [3.42, 9.07, 31.8], [4.02, 2.98, 31.74], [4.47, 10.26, 31.82], [5.37, 13.23, 30.32], [3.51, 5.85, 30.42], [1.44, 1.76, 30.32], [2.65, 9.12, 30.51], [2.84, 11.79, 28.91], [1.46, 5.02, 29.24], [1.94, 13.11, 28.85], [2.7, 5.99, 29.17], [2.72, 14.2, 28.1], [2.23, 7.31, 28.63], [1.42, 1.59, 28.12], [3.68, 8.67, 28.86], [3.91, 3.05, 28.84], [4.86, 10.28, 29.28], [0.57, 4.59, 27.98], [4.17, 11.18, 28.28], [3.69, 5.4, 28.06], [5.04, 12.47, 28.01], [1.25, 5.1, 26.77], [3.94, 10.44, 27.01]], "relaxed_positions_A": [[7.27, 10.04, 7.19], [0.17, 2.16, 6.96], [7.82, 0.3, 6.7], [1.21, 3.75, 6.9], [7.14, 8.38, 6.62], [6.03, 0.0, 7.13], [4.54, 7.96, 6.99], [2.92, 7.16, 7.32], [1.68, 13.05, 7.03], [5.34, 13.55, 7.17], [7.08, 3.22, 7.44], [7.74, 5.02, 7.63], [1.41, 8.21, 7.45], [2.54, 11.67, 7.83], [5.99, 7.81, 7.61], [0.97, 14.28, 7.75], [6.98, 11.64, 7.96], [1.17, 0.85, 8.11], [6.33, 6.25, 8.02], [3.18, 5.38, 8.04], [1.85, 4.43, 8.23], [5.53, 12.41, 8.26], [4.32, 11.29, 8.31], [1.19, 10.54, 8.7], [5.83, 1.23, 8.65], [0.62, 5.41, 8.72], [6.52, 2.67, 8.87], [1.4, 8.9, 8.89], [4.87, 5.45, 9.06], [6.03, 8.81, 8.98], [8.43, 11.81, 9.3], [8.85, 13.69, 9.14], [2.22, 3.35, 9.39], [5.39, 3.65, 9.53], [4.41, 9.73, 9.55], [2.85, 8.62, 9.62], [0.98, 1.91, 9.72], [8.89, 8.29, 9.91], [5.68, 13.02, 9.78], [7.79, 2.65, 9.91], [5.36, 0.14, 10.16], [8.83, 6.4, 10.32], [3.81, 2.96, 10.42], [7.22, 9.05, 10.52], [4.87, 6.45, 10.77], [7.71, 10.92, 10.86], [3.84, 1.08, 10.9], [3.16, 7.33, 11.04], [1.24, 0.62, 11.12], [9.06, 14.15, 11.06], [7.31, 5.6, 11.22], [1.81, 5.99, 11.35], [4.38, 10.48, 11.43], [5.05, 12.32, 11.47], [6.72, 0.33, 11.52], [7.66, 3.73, 11.54], [2.69, 0.44, 11.83], [6.09, 6.48, 11.86], [3.45, 3.97, 12.04], [6.65, 8.0, 12.06], [3.66, 13.58, 12.11], [9.2, 12.61, 12.3], [7.94, 11.57, 12.35], [2.07, 4.77, 12.39], [0.8, 3.73, 12.44], [6.35, 2.75, 12.63], [3.35, 8.34, 12.68], [6.56, 12.37, 12.7], [3.91, 9.85, 12.88], [6.62, 1.16, 12.91], [2.35, 12.62, 13.2], [2.55, 1.25, 13.24], [4.95, 4.0, 13.27], [5.65, 5.82, 13.29], [8.21, 10.37, 13.42], [2.72, 10.75, 13.56], [0.92, 2.22, 13.68], [8.05, 0.97, 13.69], [6.87, 9.0, 13.72], [5.45, 0.52, 13.83], [2.29, 5.44, 13.87], [5.16, 9.88, 13.94], [2.77, 7.29, 14.21], [6.18, 13.38, 14.31], [1.18, 10.06, 14.52], [3.9, 1.41, 14.62], [2.21, 13.56, 14.89], [4.38, 3.26, 14.97], [1.22, 8.18, 15.0], [9.1, 14.44, 15.11], [7.23, 7.73, 15.14], [5.75, 6.48, 15.15], [4.64, 12.69, 15.27], [7.77, 13.06, 15.41], [1.02, 2.88, 15.54], [1.72, 4.71, 15.56], [4.12, 7.45, 15.59], [5.02, 10.82, 15.63], [8.66, 7.54, 15.92], [3.45, 13.59, 15.95], [0.81, 11.07, 16.13], [3.32, 0.36, 16.15], [0.32, 5.95, 16.2], [5.87, 4.97, 16.39], [4.6, 3.93, 16.44], [8.04, 11.87, 16.48], [6.77, 10.83, 16.53], [3.71, 9.85, 16.72], [8.63, 0.7, 16.77], [3.22, 4.73, 16.79], [0.58, 2.22, 16.97], [3.98, 8.26, 17.0], [7.63, 4.98, 17.29], [8.52, 8.35, 17.33], [2.31, 11.1, 17.36], [3.01, 12.93, 17.38], [4.88, 2.74, 17.51], [8.0, 3.12, 17.65], [6.89, 9.32, 17.77], [5.41, 8.07, 17.78], [3.54, 1.36, 17.81], [2.81, 7.62, 17.92], [8.26, 12.55, 17.95], [1.82, 2.24, 18.03], [8.74, 14.39, 18.3], [2.85, 5.74, 18.4], [6.46, 2.43, 18.61], [1.26, 8.51, 18.71], [7.48, 5.93, 18.98], [1.74, 10.36, 19.05], [6.5, 0.54, 19.08], [5.77, 6.8, 19.2], [3.9, 0.1, 19.23], [3.11, 13.59, 19.24], [1.31, 5.05, 19.36], [4.43, 5.43, 19.5], [6.99, 9.98, 19.63], [7.69, 11.81, 19.65], [1.49, 14.56, 19.68], [1.68, 3.19, 19.72], [6.02, 14.64, 20.01], [8.73, 5.95, 20.04], [6.08, 3.44, 20.22], [0.68, 7.46, 20.24], [6.29, 13.05, 20.29], [3.23, 12.07, 20.48], [1.97, 11.04, 20.53], [4.7, 4.23, 20.57], [3.44, 3.2, 20.62], [0.38, 2.22, 20.81], [5.99, 7.81, 20.86], [0.59, 11.83, 20.88], [6.58, 9.32, 21.07], [0.64, 0.63, 21.07], [4.98, 12.05, 21.36], [5.18, 0.76, 21.4], [7.61, 3.49, 21.41], [8.25, 5.33, 21.48], [2.26, 9.8, 21.55], [5.38, 10.21, 21.74], [3.55, 1.66, 21.86], [2.05, 0.51, 21.89], [0.93, 8.42, 21.94], [8.78, 14.69, 21.98], [4.94, 4.96, 22.02], [7.83, 9.34, 22.11], [5.65, 6.77, 22.52], [8.73, 12.82, 22.47], [3.84, 9.41, 22.64], [6.56, 0.83, 22.74], [4.83, 13.25, 22.86], [7.0, 2.65, 23.03], [4.04, 7.57, 23.29], [3.03, 13.87, 23.22], [1.48, 7.02, 23.24], [8.49, 5.95, 23.38], [7.16, 12.22, 23.44], [1.76, 12.45, 23.4], [3.65, 2.34, 24.08], [4.52, 3.99, 23.61], [7.05, 7.11, 24.01], [7.67, 10.38, 23.79], [2.83, 6.94, 24.19], [5.97, 13.16, 24.03], [3.43, 10.54, 24.14], [6.63, 14.63, 24.31], [3.27, 5.34, 24.57], [8.78, 4.21, 24.21], [7.38, 3.39, 24.44], [2.05, 11.32, 24.55], [0.83, 10.21, 24.58], [6.29, 9.49, 24.8], [2.59, 0.09, 24.92], [6.18, 4.5, 24.51], [3.2, 1.49, 25.43], [6.63, 8.0, 25.35], [1.82, 4.05, 25.2], [2.54, 7.7, 25.57], [4.93, 10.68, 25.33], [5.23, 12.61, 25.36], [7.48, 2.33, 25.63], [2.08, 2.34, 26.25], [1.01, 8.69, 25.77], [7.9, 8.16, 26.45], [6.18, 1.06, 25.81], [5.39, 7.35, 26.14], [2.24, 12.07, 25.95], [4.4, 1.12, 26.53], [3.56, 13.37, 26.12], [5.16, 5.59, 25.72], [0.71, 3.54, 45.19], [7.87, 11.05, 45.12], [6.71, 1.97, 44.02], [6.15, 9.52, 43.95], [5.65, 3.18, 43.92], [7.23, 10.7, 43.85], [6.41, 4.26, 43.14], [6.52, 11.83, 43.08], [5.47, 5.98, 43.29], [7.76, 13.37, 43.28], [8.79, 7.75, 43.39], [8.35, 0.21, 43.37], [5.11, 9.01, 42.86], [7.74, 1.52, 42.89], [8.29, 10.11, 42.77], [0.27, 2.59, 42.84], [8.88, 5.55, 41.52], [8.5, 12.95, 41.46], [5.88, 8.96, 41.56], [6.97, 1.54, 41.6], [6.41, 4.39, 40.18], [6.64, 11.86, 40.14], [5.35, 5.58, 40.23], [7.72, 13.03, 40.18], [6.17, 6.77, 39.84], [6.95, 14.26, 39.8], [5.37, 8.55, 39.68], [7.35, 1.17, 39.67], [9.02, 10.38, 39.44], [8.27, 2.9, 39.45], [5.55, 11.55, 39.02], [7.5, 4.12, 39.05], [8.81, 12.76, 39.05], [8.57, 5.3, 39.09], [0.41, 8.07, 37.83], [7.9, 0.7, 37.79], [6.31, 11.55, 37.74], [6.74, 4.19, 37.77], [6.52, 6.88, 36.52], [6.76, 14.33, 36.47], [5.48, 8.08, 36.54], [7.13, 0.78, 36.51], [6.31, 9.25, 36.12], [6.36, 1.99, 36.1], [5.57, 11.05, 35.95], [7.38, 3.68, 35.95], [9.14, 12.85, 35.78], [8.39, 5.38, 35.79], [5.66, 14.02, 35.35], [7.61, 6.59, 35.39], [8.23, 0.49, 35.38], [8.69, 7.77, 35.42], [0.53, 10.55, 34.16], [8.01, 3.17, 34.12], [6.43, 14.02, 34.07], [6.85, 6.67, 34.1], [6.64, 9.35, 32.85], [6.18, 2.06, 32.8], [5.59, 10.55, 32.88], [7.25, 3.25, 32.84], [6.43, 11.71, 32.43], [6.44, 4.45, 32.46], [5.78, 13.56, 32.24], [7.4, 6.18, 32.28], [8.61, 0.59, 32.08], [8.49, 7.84, 32.12], [5.07, 1.76, 31.68], [7.74, 9.07, 31.69], [8.33, 2.97, 31.69], [8.82, 10.25, 31.75], [1.39, 13.38, 30.19], [7.79, 5.74, 30.4], [5.75, 1.69, 30.35], [7.07, 9.16, 30.36], [7.25, 12.04, 29.09], [5.78, 4.7, 29.31], [6.1, 13.11, 29.02], [6.89, 5.84, 29.21], [6.62, 14.36, 28.34], [6.23, 7.12, 28.8], [4.9, 1.35, 28.53], [7.52, 8.67, 28.41], [0.22, 3.16, 28.2], [8.81, 10.24, 28.26], [4.7, 4.2, 28.24], [8.21, 11.57, 27.83], [7.82, 5.39, 28.0], [0.71, 12.71, 27.94], [5.33, 4.02, 26.91], [7.48, 11.68, 26.57], [5.01, 3.54, 45.19], [3.56, 11.05, 45.12], [2.4, 1.97, 44.02], [1.85, 9.52, 43.95], [1.34, 3.18, 43.92], [2.92, 10.7, 43.85], [2.11, 4.26, 43.14], [2.21, 11.83, 43.08], [1.16, 5.98, 43.29], [3.45, 13.37, 43.28], [4.48, 7.75, 43.39], [4.04, 0.21, 43.37], [0.81, 9.01, 42.86], [3.44, 1.52, 42.89], [3.99, 10.11, 42.77], [4.58, 2.59, 42.84], [4.58, 5.55, 41.52], [4.2, 12.95, 41.46], [1.58, 8.96, 41.56], [2.66, 1.54, 41.6], [2.1, 4.39, 40.18], [2.34, 11.86, 40.14], [1.05, 5.58, 40.23], [3.41, 13.03, 40.18], [1.86, 6.77, 39.84], [2.65, 14.26, 39.8], [1.06, 8.55, 39.68], [3.05, 1.17, 39.67], [4.71, 10.38, 39.44], [3.96, 2.9, 39.45], [1.24, 11.55, 39.02], [3.19, 4.12, 39.05], [4.51, 12.76, 39.05], [4.26, 5.3, 39.09], [4.72, 8.07, 37.83], [3.59, 0.7, 37.79], [2.01, 11.55, 37.74], [2.43, 4.19, 37.77], [2.22, 6.88, 36.52], [2.46, 14.33, 36.47], [1.17, 8.08, 36.54], [2.83, 0.78, 36.51], [2.0, 9.25, 36.12], [2.05, 1.99, 36.1], [1.26, 11.05, 35.95], [3.07, 3.68, 35.95], [4.83, 12.85, 35.78], [4.08, 5.38, 35.79], [1.36, 14.02, 35.35], [3.31, 6.59, 35.39], [3.92, 0.49, 35.38], [4.38, 7.77, 35.42], [4.83, 10.55, 34.16], [3.71, 3.17, 34.12], [2.12, 14.02, 34.07], [2.55, 6.67, 34.1], [2.34, 9.35, 32.85], [1.88, 2.06, 32.8], [1.29, 10.55, 32.88], [2.95, 3.25, 32.84], [2.15, 11.7, 32.44], [2.16, 4.46, 32.44], [1.58, 13.58, 32.19], [3.12, 6.19, 32.28], [4.25, 0.6, 32.15], [4.23, 7.84, 32.19], [0.79, 1.78, 31.62], [3.45, 9.05, 31.78], [4.04, 2.97, 31.71], [4.48, 10.24, 31.79], [5.35, 13.21, 30.31], [3.51, 5.89, 30.38], [1.47, 1.75, 30.29], [2.68, 9.07, 30.48], [2.83, 11.78, 28.89], [1.47, 5.04, 29.21], [1.93, 13.11, 28.84], [2.71, 6.01, 29.13], [2.72, 14.19, 28.1], [2.23, 7.32, 28.57], [1.49, 1.65, 28.16], [3.66, 8.7, 28.81], [3.92, 3.06, 28.83], [4.84, 10.27, 29.27], [0.58, 4.59, 27.95], [4.15, 11.17, 28.27], [3.69, 5.41, 28.03], [5.03, 12.46, 28.0], [1.26, 5.08, 26.73], [3.95, 10.39, 27.01]], "largest_force_eV_per_A": 0.057}, "notes_on_the_results": {"warnings": ["Zn₂SiO₄'s bare levels, and so the dipole, are those of its partly filled plane, and may be far from a real surface's. So may the line-up, where the crystals hardly bond.", "Alone, the slab of PdP₂O₆ has states deep in its gap, as a face that isn't fully reconstructed does. Its bare levels, the dipole and the work may therefore be far from a real surface's, and so may the line-up where the crystals hardly bond.", "The joined cell has rearranged, moving an atom of O in PdP₂O₆ by 1.7 Å, and another search could end elsewhere.", "Alone, the slab of Zn₂SiO₄ has rearranged, moving an atom of Zn by 1.2 Å, much as in the joined cell. Its bare levels are that slab's, and the work is measured against it."]}, "run_times": ["structure search with the learned potential PET-MAD and D3 (390 atoms): 2,451 s on 16 vCPUs (AMD EPYC).", "r²SCAN+rVV10 potentials and edges of a bulk crystal in our DFT code, 2 runs (18 to 42 atoms): 9 to 16 s each on 16 vCPUs (AMD EPYC, Intel Xeon).", "HSE06 band edges of a bulk crystal in our DFT code (42 atoms): 19 s on 60 vCPUs (AMD EPYC).", "HSE06 band edges of a bulk crystal in our DFT code (18 atoms): 20 s on 16 vCPUs (Intel Xeon).", "r²SCAN+rVV10 relaxation of a slab in our DFT code, 3 runs (180 to 390 atoms): 152 to 3,970 s each on 16 vCPUs (AMD EPYC, Intel Xeon).", "r²SCAN+rVV10 single point of a slab in our DFT code (390 atoms): 587 s on 60 vCPUs (Intel Xeon).", "r²SCAN+rVV10 single point of a slab in our DFT code, 2 runs (180 to 210 atoms): 192 to 197 s each on 16 vCPUs (Intel Xeon)."]}